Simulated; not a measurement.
{"material": "Fm-3m LaTe(100) on F-43m ScNiSb(110)", "family": "metals on semiconductors and insulators", "design": {"substrate": "ScNiSb", "film": "LaTe", "fit": 1}, "method": "One abrupt interface between two stoichiometric slabs in vacuum, at 0 K, with the film strained to the substrate. Indices are on the axes of each space group's standard setting. Each crystal was relaxed beforehand in r²SCAN+rVV10 in VASP. The learned potential PET-MAD ranked its faces and endings, and with D3 chose the arrangement, and but for magnetic metals and some other magnets set the film's thinning and inner displacements and each slab's far face, which DFT holds as they are. r²SCAN+rVV10 in our DFT code (PAW, 480 eV, dipole correction) relaxed up to 6 Å on each side of the interface, and the same atoms of each slab alone, for up to three pairs of endings. The values are those of the pair with the highest work of separation less the cost of its two cuts, which is the potential's less what the bare slabs gain in DFT. Band edges are those of the unstrained bulk crystals in HSE06, plus any spin–orbit shift from r²SCAN in VASP, lined up by the atoms' potentials in each slab's middle, and followed to the interface along any field there.", "check_against_measurements": {"summary": "The barriers were compared with published measurements on 249 pairs, whatever face was measured and with a pair's two barriers related by its measured gap, and were 0.45 eV off for electrons and 0.53 for holes (root mean square), with the largest misses on wide gaps. Their differences between two substrates under one metal beat predicting none, though for electrons only narrowly without the gaps of over 5 eV, but those between two metals on one substrate didn't: they were 0.44 eV off against 0.38, though 70% of those measured at 0.2 eV or more had the right sign. The works were compared with those of 62 pairs, mostly from liquid drops on ceramics or glass and then raised by 28% (the median by which the solid metals' calculated surface energies exceed their liquids' measured surface tensions), and were 0.76 J/m² too high on average, most of all on nitrides, SiC and diamond, and their differences were worse than predicting none (1.04 against 0.54 J/m²). The dipole is unchecked. Where two metals' barriers were calculated to differ by 0.65 eV or more, the measured difference was typically a third of that, so a ranking of metals is the calculation's, and may not hold in real contacts. The 25 electron barriers that were calculated at 0.6 eV or less, with 1.5 eV or more for holes, were 0.5 eV too low on average. About a fifth of the library was added after this comparison: most of its magnets, ordered alloys and semimetals, every crystal of over 24 atoms, and those with Pr, Nd or a noble gas. Eleven electron barriers with those metals, seven of them Cr's, were then 0.77 eV off, or 0.43 without Cr on BN, which was 2.2 eV too low. Three more were stopped unfinished.", "properties": {"electron barrier": {"bar": "missed, with an error in a change of substrate of 0.63 eV, against a bar of 0.40 and 1.31 for predicting no change", "least_change_taken_as_resolved": "0.65 eV"}, "hole barrier": {"bar": "missed, with an error in a change of substrate of 0.80 eV, against a bar of 0.40 and 1.71 for predicting no change", "least_change_taken_as_resolved": "0.8 eV"}}, "failed": {"a barrier's change between two metals on one substrate": "an error of 0.44 eV, against a bar of 0.40 and 0.38 for predicting no change", "work of separation": "an error in a change of 1.04 J/m², against a bar of 0.45 and 0.54 for predicting no change"}}, "known_limit": "Against measurements of liquid metals on crystals with a gap, this method's works of separation did worse than predicting no change. They are those of ideal, clean faces, and can be many times the measured ones, above all on diamond, SiC and nitrides. Our DFT code often warns that a k-mesh, which is shifted off Γ, lacks the crystal's symmetry. For 107 bulk crystals with that warning, the HSE06 gaps were within 0.1 eV of VASP's. Its effect on the slabs is untested.", "warnings": ["Nothing tests how far the two crystals would react in time, or whether this interface could be grown. Other faces, endings or oxygen contents can give very different values."], "substrate": {"formula": "ScNiSb", "space_group": "F-43m", "lattice_lengths_A": [6.066, 6.066, 6.066], "face": "(110)", "cells_in_the_ending": 1, "outer_planes_before_relaxing": "ScNiSb, ScNiSb at 2.1 Å", "on_the_relaxed_bare_face": "each element's outermost atom lies at a depth of 0.0 Å for Sb, 0.2 Å for Sc and 0.3 Å for Ni", "hse06_gap_eV": 0.36, "r2scan_rvv10_gap_without_spin_orbit_coupling_eV": 0.35, "spin_orbit_coupling_included": true, "bare_ionisation_energy_eV": 4.02, "bare_electron_affinity_eV": 3.66}, "film": {"formula": "LaTe", "space_group": "Fm-3m", "lattice_lengths_A": [6.466, 6.466, 6.466], "face": "(100)", "cells_in_the_ending": 1, "outer_planes_before_relaxing": "LaTe, LaTe at 3.2 Å", "on_the_relaxed_bare_face": "each element's outermost atom lies at a depth of 0.0 Å for Te and 0.4 Å for La", "note": "The lattice lengths are the unstrained crystal's, and the bare levels the strained film's.", "bare_work_function_eV": 2.76}, "fit": "6 cells of LaTe(100) on 5 of ScNiSb(110), with [01-3] along [1-11], in 130.1 Å² and 213 atoms; the film is strained by +4.9% and −1.1% in the plane and −0.2% along its normal", "values": {"electron_barrier_eV": 0.23, "hole_barrier_eV": 0.13, "work_of_separation_J_per_m2": 1.24, "shortest_distance_across_A": 2.63, "interface_dipole_eV": -1.13}, "standard_errors": {}, "definitions": {"electron_barrier_eV": "The substrate's conduction edge less the Fermi level.", "hole_barrier_eV": "The Fermi level less the substrate's valence edge.", "work_of_separation_J_per_m2": "The energy to part the interface into two relaxed slabs, with the film still strained.", "shortest_distance_across_A": "The shortest distance between an atom of the substrate and one of the film.", "interface_dipole_eV": "How far joining raises the film's levels against the substrate's, from where a common vacuum level puts them."}, "search": ["the learned potential PET-MAD, with D3's dispersion, relaxed 32 placings, and has a work of separation of 1.30 J/m² for this one", "ScNiSb ends, before relaxing and in one cell of its face, in ScNiSb, ScNiSb at 2.1 Å", "LaTe ends, before relaxing and in one cell of its face, in LaTe, LaTe at 3.2 Å"], "other_endings": [], "bonding": "shortest distance across 2.63 Å (Te–Ni, the film's atom first); contacts within 1.17 times their covalent radii and 0.7 Å of both atoms' shortest: Te–Ni 2.3 per nm² at 2.63–2.87 Å, La–Ni 2.3 per nm² at 2.68–3.52 Å, Te–Sc 3.8 per nm² at 2.94–3.24 Å, La–Sb 5.4 per nm² at 3.07–3.80 Å, La–Sc 3.1 per nm² at 3.34–3.74 Å", "structure": {"cell_A": [[-8.578, 6.066, 0.0], [-4.289, -12.131, 0.0], [0.0, 0.0, 48.0]], "symbols": "Sc Ni Sb Sc Ni Sb Sc Ni Sb Sc Ni Sb Sc Ni Sb Sc Ni Sb Sc Ni Sb Sc Ni Sb Sc Ni Sb Sc Ni Sb Sc Ni Sb Sc Ni Sb Sc Ni Sb Sc Ni Sb Sc Ni Sb Sc Ni Sb Sc Ni Sb Sc Ni Sb Sc Ni Sb Sc Ni Sb Sc Ni Sb Sc Ni Sb Sc Ni Sb Sc Ni Sb Sc Ni Sb Sc Ni Sb Sc Ni Sb Sc Ni Sb Sc Ni Sb Sc Ni Sb Sc Ni Sb Sc Ni Sb Sc Ni Sb Sc Ni Sb Sc Ni Sb Sc Ni Sb Sc Ni Sb Sc Ni Sb Sc Ni Sb Sc Ni Sb Sc Ni Sb Sc Ni Sb Sc Ni Sb Sc Ni Sb Sc Ni Sb Sc Ni Sb Sc Ni Sb Sc Ni Sb Sc Ni Sb Sc Ni Sb Sc Ni Sb Sc Ni Sb Sc Ni Sb Sc Ni Sb Sc Ni Sb La Te La Te La Te La Te La Te La Te La Te La Te La Te La Te La Te La Te La Te La Te La Te La Te La Te La Te La Te La Te La Te La Te La Te La Te", "substrate_atoms": 165, "positions_from_the_learned_potential_A": [[-8.58, -6.1, 7.14], [-6.43, -1.61, 7.24], [-8.58, -3.05, 6.94], [-6.43, -3.04, 9.19], [-8.58, -4.56, 9.23], [-6.43, 0.01, 9.22], [-8.58, -6.06, 11.35], [-6.43, -1.52, 11.35], [-8.58, -3.03, 11.35], [-6.43, -3.03, 13.48], [-8.58, -4.55, 13.48], [-6.43, -6.07, 13.48], [-8.58, -0.0, 15.62], [-6.43, -1.52, 15.62], [-8.58, -3.03, 15.62], [-6.43, -3.03, 17.77], [-8.58, -4.55, 17.77], [-6.43, -6.07, 17.77], [-8.58, -6.07, 19.91], [-6.43, -1.52, 19.91], [-8.58, -3.03, 19.91], [-6.43, -3.03, 22.06], [-8.58, -4.55, 22.06], [-6.43, -6.07, 22.06], [-8.57, -6.06, 24.2], [-6.44, -1.52, 24.19], [-8.58, -3.04, 24.19], [-6.42, -3.03, 26.33], [-8.58, -4.55, 26.33], [-6.47, -6.08, 26.36], [-8.65, -6.04, 28.52], [-6.39, -1.58, 28.54], [-8.48, -2.99, 28.49], [-8.58, -0.04, 7.14], [-6.43, 4.45, 7.24], [-8.58, 3.01, 6.94], [-6.43, 3.03, 9.19], [-8.58, 1.51, 9.23], [-10.72, -6.06, 9.22], [-8.58, 0.0, 11.35], [-6.43, 4.55, 11.35], [-8.58, 3.03, 11.35], [-6.43, 3.03, 13.48], [-8.58, 1.52, 13.48], [-6.43, -0.0, 13.48], [-8.58, 6.07, 15.62], [-6.43, 4.55, 15.62], [-8.58, 3.03, 15.62], [-6.43, 3.03, 17.77], [-8.58, 1.52, 17.77], [-6.43, -0.0, 17.77], [-8.58, -0.0, 19.91], [-6.43, 4.55, 19.91], [-8.58, 3.03, 19.91], [-6.43, 3.03, 22.06], [-8.58, 1.52, 22.06], [-6.43, -0.0, 22.06], [-8.57, -0.01, 24.19], [-10.72, -7.58, 24.18], [-8.57, 3.04, 24.17], [-6.43, 3.05, 26.31], [-8.56, 1.51, 26.29], [-6.43, -0.01, 26.33], [-8.5, 0.15, 28.46], [-10.72, -7.51, 28.44], [-8.58, 3.14, 28.39], [-4.29, -6.1, 7.14], [-2.14, -1.61, 7.24], [-4.29, -3.05, 6.94], [-2.14, -3.04, 9.19], [-4.29, -4.56, 9.23], [-2.15, 0.01, 9.22], [-4.29, -6.06, 11.35], [-2.15, -1.52, 11.35], [-4.29, -3.03, 11.35], [-2.14, -3.03, 13.48], [-4.29, -4.55, 13.48], [-2.14, -6.07, 13.48], [-4.29, -0.0, 15.62], [-2.14, -1.52, 15.62], [-4.29, -3.03, 15.62], [-2.14, -3.03, 17.77], [-4.29, -4.55, 17.77], [-2.14, -6.07, 17.77], [-4.29, -6.07, 19.91], [-2.14, -1.52, 19.91], [-4.29, -3.03, 19.91], [-2.14, -3.03, 22.06], [-4.29, -4.55, 22.06], [-2.14, -6.07, 22.06], [-4.29, -6.09, 24.19], [-2.15, -1.52, 24.16], [-4.3, -3.04, 24.17], [-2.14, -3.04, 26.27], [-4.28, -4.62, 26.25], [-10.69, -0.01, 26.35], [-4.27, -6.14, 28.36], [-2.2, -1.55, 28.33], [-4.28, -3.16, 28.38], [-4.29, -0.04, 7.14], [-6.43, -7.68, 7.24], [-4.29, 3.01, 6.94], [-6.43, -9.1, 9.19], [-4.29, 1.51, 9.23], [-6.43, -6.06, 9.22], [-4.29, 0.0, 11.35], [-6.43, -7.58, 11.35], [-8.58, -9.1, 11.35], [-6.43, -9.1, 13.48], [-4.29, 1.52, 13.48], [-2.14, -0.0, 13.48], [-8.58, -6.07, 15.62], [-6.43, -7.58, 15.62], [-4.29, 3.03, 15.62], [-6.43, -9.1, 17.77], [-4.29, 1.52, 17.77], [-2.14, -0.0, 17.77], [-4.29, -0.0, 19.91], [-6.43, -7.58, 19.91], [-4.29, 3.03, 19.91], [-6.43, -9.1, 22.06], [-4.29, 1.52, 22.06], [-2.14, -0.0, 22.06], [-4.29, -0.0, 24.18], [-6.44, -7.58, 24.2], [-8.58, -9.09, 24.18], [-6.48, -9.07, 26.36], [-4.32, 1.51, 26.29], [-2.16, 0.03, 26.28], [-4.3, -0.13, 28.36], [-6.47, -7.55, 28.64], [-4.36, 2.95, 28.5], [-8.58, 6.03, 7.14], [-10.72, -1.61, 7.24], [-4.29, -9.12, 6.94], [-10.72, -3.04, 9.19], [-4.29, -10.62, 9.23], [-2.15, -6.06, 9.22], [-12.87, -6.06, 11.35], [-10.72, -1.52, 11.35], [-4.29, -9.1, 11.35], [-10.72, -3.03, 13.48], [-4.29, -10.62, 13.48], [-10.72, -6.07, 13.48], [-4.29, -6.07, 15.62], [-10.72, -1.52, 15.62], [-4.29, -9.1, 15.62], [-10.72, -3.03, 17.77], [-4.29, -10.62, 17.77], [-10.72, -6.07, 17.77], [0.0, 0.0, 19.91], [-10.72, -1.52, 19.91], [-4.29, -9.1, 19.91], [-10.72, -3.03, 22.06], [-4.29, -10.62, 22.06], [-10.72, -6.07, 22.06], [-12.87, -6.06, 24.17], [-10.71, -1.52, 24.2], [-4.29, -9.1, 24.2], [-10.68, -3.0, 26.37], [-4.3, -10.62, 26.28], [-10.74, -6.03, 26.31], [-0.08, 0.03, 28.48], [-10.66, -1.48, 28.61], [-4.29, -9.1, 28.35], [-7.25, -8.11, 40.68], [-4.03, -9.12, 41.06], [-4.03, -9.12, 37.75], [-7.25, -8.11, 37.61], [-7.11, -8.07, 34.46], [-3.99, -9.12, 34.56], [-4.0, -9.03, 31.38], [-7.05, -7.62, 31.25], [-5.1, -2.05, 40.68], [-1.89, -3.06, 41.06], [-1.89, -3.06, 37.75], [-5.1, -2.04, 37.61], [-5.15, -1.94, 34.45], [-1.98, -3.03, 34.34], [-2.08, -2.88, 30.85], [-5.16, -1.45, 31.24], [-7.25, 2.0, 40.68], [-4.03, 0.99, 41.06], [-4.03, 0.99, 37.75], [-7.25, 2.0, 37.61], [-7.41, 1.94, 34.5], [-4.06, 1.08, 34.53], [-3.64, 1.39, 31.4], [-7.41, 1.54, 31.37], [-0.81, -0.02, 40.68], [-10.46, -7.1, 41.06], [-10.46, -7.1, 37.75], [-0.82, -0.02, 37.61], [-0.85, 0.0, 34.53], [-10.48, -7.21, 34.47], [-10.64, -7.63, 31.11], [-0.68, 0.02, 31.39], [-9.39, -4.07, 40.68], [-6.17, -5.08, 41.06], [-6.17, -5.08, 37.75], [-9.39, -4.07, 37.61], [-9.42, -4.15, 34.49], [-6.11, -5.0, 34.35], [-6.2, -4.51, 30.88], [-9.63, -4.56, 31.4], [-2.96, -6.09, 40.68], [-8.32, -1.04, 41.06], [-8.32, -1.04, 37.75], [-2.96, -6.09, 37.61], [-2.95, -6.11, 34.43], [-8.38, -1.11, 34.54], [-8.52, -1.49, 31.37], [-2.83, -6.07, 30.97]], "relaxed_positions_A": [[-8.58, -6.1, 7.14], [-6.43, -1.61, 7.24], [-8.58, -3.05, 6.94], [-6.43, -3.04, 9.19], [-8.58, -4.56, 9.23], [-6.43, 0.01, 9.22], [-8.58, -6.06, 11.35], [-6.43, -1.52, 11.35], [-8.58, -3.03, 11.35], [-6.43, -3.03, 13.48], [-8.58, -4.55, 13.48], [-6.43, -6.07, 13.48], [-8.58, 0.0, 15.62], [-6.43, -1.52, 15.62], [-8.58, -3.03, 15.62], [-6.43, -3.03, 17.77], [-8.58, -4.55, 17.77], [-6.43, -6.07, 17.77], [-8.58, -6.07, 19.91], [-6.43, -1.52, 19.91], [-8.58, -3.03, 19.91], [-6.43, -3.03, 22.06], [-8.58, -4.55, 22.06], [-6.43, -6.07, 22.06], [-8.59, -6.06, 24.21], [-6.44, -1.52, 24.21], [-8.58, -3.04, 24.2], [-6.41, -3.02, 26.34], [-8.59, -4.54, 26.34], [-6.49, -6.06, 26.4], [-8.69, -5.98, 28.59], [-6.37, -1.58, 28.56], [-8.51, -2.94, 28.45], [-8.58, -0.04, 7.14], [-6.43, 4.45, 7.24], [-8.58, 3.01, 6.94], [-6.43, 3.03, 9.19], [-8.58, 1.51, 9.23], [-10.72, -6.06, 9.22], [-8.58, 0.0, 11.35], [-6.43, 4.55, 11.35], [-8.58, 3.03, 11.35], [-6.43, 3.03, 13.48], [-8.58, 1.52, 13.48], [-6.43, 0.0, 13.48], [-8.58, 6.07, 15.62], [-6.43, 4.55, 15.62], [-8.58, 3.03, 15.62], [-6.43, 3.03, 17.77], [-8.58, 1.52, 17.77], [-6.43, 0.0, 17.77], [-8.58, 0.0, 19.91], [-6.43, 4.55, 19.91], [-8.58, 3.03, 19.91], [-6.43, 3.03, 22.06], [-8.58, 1.52, 22.06], [-6.43, 0.0, 22.06], [-8.57, -0.01, 24.2], [-10.73, -7.57, 24.18], [-8.58, 3.03, 24.18], [-6.43, 3.05, 26.31], [-8.57, 1.5, 26.32], [-6.45, -0.0, 26.38], [-8.54, 0.21, 28.57], [-10.72, -7.53, 28.44], [-8.59, 3.15, 28.37], [-4.29, -6.1, 7.14], [-2.14, -1.61, 7.24], [-4.29, -3.05, 6.94], [-2.14, -3.04, 9.19], [-4.29, -4.56, 9.23], [-2.15, 0.01, 9.22], [-4.29, -6.06, 11.35], [-2.15, -1.52, 11.35], [-4.29, -3.03, 11.35], [-2.14, -3.03, 13.48], [-4.29, -4.55, 13.48], [-2.14, -6.07, 13.48], [-4.29, 0.0, 15.62], [-2.14, -1.52, 15.62], [-4.29, -3.03, 15.62], [-2.14, -3.03, 17.77], [-4.29, -4.55, 17.77], [-2.14, -6.07, 17.77], [-4.29, -6.07, 19.91], [-2.14, -1.52, 19.91], [-4.29, -3.03, 19.91], [-2.14, -3.03, 22.06], [-4.29, -4.55, 22.06], [-2.14, -6.07, 22.06], [-4.29, -6.09, 24.2], [-2.15, -1.52, 24.18], [-4.29, -3.05, 24.18], [-2.16, -3.02, 26.29], [-4.28, -4.62, 26.29], [-10.68, -0.0, 26.37], [-4.27, -6.15, 28.37], [-2.2, -1.49, 28.42], [-4.27, -3.16, 28.41], [-4.29, -0.04, 7.14], [-6.43, -7.68, 7.24], [-4.29, 3.01, 6.94], [-6.43, -9.1, 9.19], [-4.29, 1.51, 9.23], [-6.43, -6.06, 9.22], [-4.29, 0.0, 11.35], [-6.43, -7.58, 11.35], [-8.58, -9.1, 11.35], [-6.43, -9.1, 13.48], [-4.29, 1.52, 13.48], [-2.14, 0.0, 13.48], [-8.58, -6.07, 15.62], [-6.43, -7.58, 15.62], [-4.29, 3.03, 15.62], [-6.43, -9.1, 17.77], [-4.29, 1.52, 17.77], [-2.14, 0.0, 17.77], [-4.29, 0.0, 19.91], [-6.43, -7.58, 19.91], [-4.29, 3.03, 19.91], [-6.43, -9.1, 22.06], [-4.29, 1.52, 22.06], [-2.14, 0.0, 22.06], [-4.3, -0.01, 24.2], [-6.45, -7.58, 24.22], [-8.58, -9.1, 24.19], [-6.49, -9.08, 26.37], [-4.32, 1.5, 26.31], [-2.15, 0.02, 26.32], [-4.3, -0.11, 28.41], [-6.51, -7.51, 28.62], [-4.36, 2.96, 28.5], [-8.58, 6.03, 7.14], [-10.72, -1.61, 7.24], [-4.29, -9.12, 6.94], [-10.72, -3.04, 9.19], [-4.29, -10.62, 9.23], [-2.15, -6.06, 9.22], [-12.87, -6.06, 11.35], [-10.72, -1.52, 11.35], [-4.29, -9.1, 11.35], [-10.72, -3.03, 13.48], [-4.29, -10.62, 13.48], [-10.72, -6.07, 13.48], [-4.29, -6.07, 15.62], [-10.72, -1.52, 15.62], [-4.29, -9.1, 15.62], [-10.72, -3.03, 17.77], [-4.29, -10.62, 17.77], [-10.72, -6.07, 17.77], [0.0, 0.0, 19.91], [-10.72, -1.52, 19.91], [-4.29, -9.1, 19.91], [-10.72, -3.03, 22.06], [-4.29, -10.62, 22.06], [-10.72, -6.07, 22.06], [-12.87, -6.06, 24.19], [-10.72, -1.52, 24.21], [-4.3, -9.1, 24.2], [-10.71, -3.0, 26.37], [-4.3, -10.61, 26.29], [-10.74, -6.04, 26.34], [-0.06, 0.02, 28.52], [-10.67, -1.46, 28.61], [-4.32, -9.11, 28.37], [-7.19, -8.1, 40.7], [-3.97, -9.11, 41.09], [-3.97, -9.11, 37.78], [-7.19, -8.1, 37.64], [-7.05, -8.09, 34.44], [-3.9, -9.12, 34.58], [-3.74, -9.14, 31.39], [-6.83, -7.75, 31.23], [-5.05, -2.03, 40.7], [-1.83, -3.05, 41.09], [-1.83, -3.05, 37.78], [-5.05, -2.03, 37.64], [-5.06, -1.95, 34.39], [-1.87, -3.03, 34.39], [-2.03, -2.85, 30.92], [-5.19, -1.4, 31.17], [-7.19, 2.01, 40.7], [-3.97, 1.0, 41.09], [-3.97, 1.0, 37.78], [-7.19, 2.01, 37.64], [-7.26, 1.93, 34.47], [-3.97, 1.06, 34.49], [-3.3, 1.23, 31.3], [-7.54, 1.51, 31.36], [-0.76, -0.01, 40.7], [-10.41, -7.09, 41.09], [-10.41, -7.09, 37.78], [-0.76, -0.01, 37.64], [-0.73, 0.01, 34.53], [-10.38, -7.2, 34.51], [-10.44, -7.78, 31.09], [-0.38, -0.09, 31.44], [-9.34, -4.06, 40.7], [-6.12, -5.07, 41.09], [-6.12, -5.07, 37.78], [-9.34, -4.05, 37.64], [-9.3, -4.14, 34.48], [-6.04, -5.02, 34.37], [-6.09, -4.58, 30.89], [-9.42, -4.7, 31.41], [-2.9, -6.08, 40.7], [-8.26, -1.02, 41.09], [-8.26, -1.02, 37.78], [-2.9, -6.08, 37.64], [-2.85, -6.1, 34.4], [-8.28, -1.1, 34.57], [-8.45, -1.57, 31.41], [-2.73, -6.09, 30.91]], "largest_force_eV_per_A": 0.029}, "run_times": ["structure search with the learned potential PET-MAD and D3 (213 atoms): 227 s on 16 vCPUs (AMD EPYC).", "r²SCAN+rVV10 potentials and edges of a bulk crystal in our DFT code (3 atoms): 5 s on 16 vCPUs (AMD EPYC).", "HSE06 band edges of a bulk crystal in our DFT code (3 atoms): 17 s on 16 vCPUs (AMD EPYC).", "r²SCAN+rVV10 relaxation of a slab in our DFT code, 4 runs (48 to 213 atoms): 64 to 3,876 s each on 16 vCPUs (Intel Xeon).", "r²SCAN+rVV10 single point of a slab in our DFT code, 2 runs (165 to 213 atoms): 385 to 1,120 s each on 60 vCPUs (Intel Xeon).", "r²SCAN+rVV10 single point of a slab in our DFT code (48 atoms): 52 s on 16 vCPUs (Intel Xeon)."]}